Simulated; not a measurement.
{"series": "Ta clusters on bare β-Mo₂N(001)", "what_changes": "the number of atoms", "about": "These values are gathered from the members' own records, and the series may have further members that aren't given here. A pair of members is compared in the methods that have both. The methods disagree on it if two put it in opposite orders, each by more than any stated margin, and it's otherwise too close to tell if one is within that margin. Signs are counted likewise. A percentage is null where the mean size is within the margin. Agreement between methods doesn't show that they're right.", "quantities": [{"quantity": "binding of the last atom, against a lone adatom, in eV", "methods_and_checks": ["Slab DFT in our DFT code, on the lowest flat and heaped clusters that a search with learned potentials and DFT found. Each semilocal method relaxed those, and any hybrid's or VASP's values are single points. A positive binding is a gain. One that breaks or much stretches a bond of the slab counts as reacted, and is used only where no other was found, or where most clusters react. A cluster is heaped if an atom sits on top of others, or stands over 1.2 Å above one and clearly further from the slab, so an upright one counts. Any other is called flat, and can be tilted, puckered or even three-dimensional. Either may be a saddle. This method missed our own marks against measurements. In r²SCAN+rVV10, dimers' binding on metals had a median error of 47% (0.09 eV; always guessing the measured median gives 34%), too strong in 6 of 14, with the right sign in 10 of 11 changes over 0.1 eV. Lone atoms' binding, nearly all on metals, had a median error of 26% (0.53 eV; always guessing the measured median gives 15%), too strong in 21 of 26, with the right sign in 48 of 62 changes over 0.1 eV. Whether the flat cluster of six is the lower gave the observed wetting in 50 of 59 pairs, and wrongly said 'wets' in 9 and 'does not wet' in 0, while guessing that metals alone are wetted gets 50. No nitride, silica or passivated face was among these. The search can miss a form's lowest cluster, and the slab, its mesh or a sheet's cell can be too small. A search of twice the effort from another seed, on 25 random pairs whose surface mostly stays intact, ended over 0.1 eV lower for 8 of 129 structures and as much higher for 1 (by at most 1.2 eV, or 11% of that one's binding against free atoms). It found 6 forms that the first hadn't, and missed 3. With a denser mesh (and a metal one layer thicker) or a wider sheet, the binding per atom of 12 clusters of four against free atoms moved by at most 0.09 eV (2%). Heaped less flat moved by at most 0.11 eV (10% of its mean size), but for one case whose new search missed the lowest heap, by 2.0 eV."], "members": [{"member": "2 atoms", "note": "Its own record lists doubts.", "PBEsol": 0.43, "r²SCAN+rVV10": 0.59, "RPBE": 0.56}, {"member": "3 atoms", "note": "A reacted structure lies 1.0 eV lower in PBEsol. Its own record lists doubts.", "PBEsol": 0.77, "r²SCAN+rVV10": 0.95, "RPBE": 1.01}, {"member": "4 atoms", "note": "A reacted structure lies 0.9 eV lower in PBEsol. Its own record lists doubts.", "PBEsol": 1.54, "r²SCAN+rVV10": 1.8, "RPBE": 1.62}, {"member": "5 atoms", "note": "Its own record lists doubts.", "PBEsol": 0.89, "r²SCAN+rVV10": 1.0, "RPBE": 1.09}, {"member": "6 atoms", "note": "A reacted structure lies 0.6 eV lower in PBEsol. Its own record lists doubts.", "PBEsol": 1.19, "r²SCAN+rVV10": 1.24, "RPBE": 1.18}], "agreement": {"margin": 0.05, "all methods": {"on_each_member's_sign": {"agree": 5, "disagree": 0}, "on_each_pair's_order": {"agree": 9, "disagree": 0, "too_close_to_tell": 1}}, "r²SCAN+rVV10 against PBEsol": {"on_each_member's_sign": {"agree": 5, "disagree": 0}, "on_each_pair's_order": {"agree": 9, "disagree": 0, "too_close_to_tell": 1}, "mean_difference": 0.152, "mean_absolute_difference_as_percent_of_the_mean_size": 15.8, "mean_absolute_difference_in_changes_between_members_as_percent_of_their_mean_size": 18.6}, "RPBE against PBEsol": {"on_each_member's_sign": {"agree": 5, "disagree": 0}, "on_each_pair's_order": {"agree": 10, "disagree": 0}, "mean_difference": 0.128, "mean_absolute_difference_as_percent_of_the_mean_size": 13.7, "mean_absolute_difference_in_changes_between_members_as_percent_of_their_mean_size": 23.5}}}, {"quantity": "energy per atom over the bulk metal, in eV", "methods_and_checks": ["Slab DFT in our DFT code, on the lowest flat and heaped clusters that a search with learned potentials and DFT found. Each semilocal method relaxed those, and any hybrid's or VASP's values are single points. A positive binding is a gain. One that breaks or much stretches a bond of the slab counts as reacted, and is used only where no other was found, or where most clusters react. A cluster is heaped if an atom sits on top of others, or stands over 1.2 Å above one and clearly further from the slab, so an upright one counts. Any other is called flat, and can be tilted, puckered or even three-dimensional. Either may be a saddle. This method missed our own marks against measurements. In r²SCAN+rVV10, dimers' binding on metals had a median error of 47% (0.09 eV; always guessing the measured median gives 34%), too strong in 6 of 14, with the right sign in 10 of 11 changes over 0.1 eV. Lone atoms' binding, nearly all on metals, had a median error of 26% (0.53 eV; always guessing the measured median gives 15%), too strong in 21 of 26, with the right sign in 48 of 62 changes over 0.1 eV. Whether the flat cluster of six is the lower gave the observed wetting in 50 of 59 pairs, and wrongly said 'wets' in 9 and 'does not wet' in 0, while guessing that metals alone are wetted gets 50. No nitride, silica or passivated face was among these. The search can miss a form's lowest cluster, and the slab, its mesh or a sheet's cell can be too small. A search of twice the effort from another seed, on 25 random pairs whose surface mostly stays intact, ended over 0.1 eV lower for 8 of 129 structures and as much higher for 1 (by at most 1.2 eV, or 11% of that one's binding against free atoms). It found 6 forms that the first hadn't, and missed 3. With a denser mesh (and a metal one layer thicker) or a wider sheet, the binding per atom of 12 clusters of four against free atoms moved by at most 0.09 eV (2%). Heaped less flat moved by at most 0.11 eV (10% of its mean size), but for one case whose new search missed the lowest heap, by 2.0 eV."], "members": [{"member": "2 atoms", "note": "Its own record lists doubts.", "PBEsol": 1.65, "r²SCAN+rVV10": 1.73, "RPBE": 1.8}, {"member": "3 atoms", "note": "A reacted structure lies 1.0 eV lower in PBEsol. Its own record lists doubts.", "PBEsol": 1.46, "r²SCAN+rVV10": 1.51, "RPBE": 1.55}, {"member": "4 atoms", "note": "A reacted structure lies 0.9 eV lower in PBEsol. Its own record lists doubts.", "PBEsol": 1.18, "r²SCAN+rVV10": 1.19, "RPBE": 1.28}, {"member": "5 atoms", "note": "Its own record lists doubts.", "PBEsol": 1.14, "r²SCAN+rVV10": 1.15, "RPBE": 1.22}, {"member": "6 atoms", "note": "A reacted structure lies 0.6 eV lower in PBEsol. Its own record lists doubts.", "PBEsol": 1.06, "r²SCAN+rVV10": 1.09, "RPBE": 1.17}], "agreement": {"margin": 0.04, "all methods": {"on_each_member's_sign": {"agree": 5, "disagree": 0}, "on_each_pair's_order": {"agree": 9, "disagree": 0, "too_close_to_tell": 1}}, "r²SCAN+rVV10 against PBEsol": {"on_each_member's_sign": {"agree": 5, "disagree": 0}, "on_each_pair's_order": {"agree": 9, "disagree": 0, "too_close_to_tell": 1}, "mean_difference": 0.036, "mean_absolute_difference_as_percent_of_the_mean_size": 2.8, "mean_absolute_difference_in_changes_between_members_as_percent_of_their_mean_size": 12.0}, "RPBE against PBEsol": {"on_each_member's_sign": {"agree": 5, "disagree": 0}, "on_each_pair's_order": {"agree": 9, "disagree": 0, "too_close_to_tell": 1}, "mean_difference": 0.106, "mean_absolute_difference_as_percent_of_the_mean_size": 8.2, "mean_absolute_difference_in_changes_between_members_as_percent_of_their_mean_size": 10.7}}}, {"quantity": "heaped less flat, for the whole cluster (positive if flat is lower), in eV", "methods_and_checks": ["Slab DFT in our DFT code, on the lowest flat and heaped clusters that a search with learned potentials and DFT found. Each semilocal method relaxed those, and any hybrid's or VASP's values are single points. A positive binding is a gain. One that breaks or much stretches a bond of the slab counts as reacted, and is used only where no other was found, or where most clusters react. A cluster is heaped if an atom sits on top of others, or stands over 1.2 Å above one and clearly further from the slab, so an upright one counts. Any other is called flat, and can be tilted, puckered or even three-dimensional. Either may be a saddle. This method missed our own marks against measurements. In r²SCAN+rVV10, dimers' binding on metals had a median error of 47% (0.09 eV; always guessing the measured median gives 34%), too strong in 6 of 14, with the right sign in 10 of 11 changes over 0.1 eV. Lone atoms' binding, nearly all on metals, had a median error of 26% (0.53 eV; always guessing the measured median gives 15%), too strong in 21 of 26, with the right sign in 48 of 62 changes over 0.1 eV. Whether the flat cluster of six is the lower gave the observed wetting in 50 of 59 pairs, and wrongly said 'wets' in 9 and 'does not wet' in 0, while guessing that metals alone are wetted gets 50. No nitride, silica or passivated face was among these. The search can miss a form's lowest cluster, and the slab, its mesh or a sheet's cell can be too small. A search of twice the effort from another seed, on 25 random pairs whose surface mostly stays intact, ended over 0.1 eV lower for 8 of 129 structures and as much higher for 1 (by at most 1.2 eV, or 11% of that one's binding against free atoms). It found 6 forms that the first hadn't, and missed 3. With a denser mesh (and a metal one layer thicker) or a wider sheet, the binding per atom of 12 clusters of four against free atoms moved by at most 0.09 eV (2%). Heaped less flat moved by at most 0.11 eV (10% of its mean size), but for one case whose new search missed the lowest heap, by 2.0 eV."], "members": [{"member": "4 atoms", "note": "A reacted structure lies 0.9 eV lower in PBEsol. Its own record lists doubts.", "PBEsol": 2.45, "r²SCAN+rVV10": 2.29, "RPBE": 1.81}, {"member": "5 atoms", "note": "Its own record lists doubts.", "PBEsol": -0.08, "r²SCAN+rVV10": -0.13, "RPBE": -0.32}, {"member": "6 atoms", "note": "A reacted structure lies 0.6 eV lower in PBEsol. Its own record lists doubts.", "PBEsol": 0.54, "r²SCAN+rVV10": 0.45, "RPBE": 0.35}], "agreement": {"margin": 0.05, "all methods": {"on_each_member's_sign": {"agree": 3, "disagree": 0}, "on_each_pair's_order": {"agree": 3, "disagree": 0}}, "r²SCAN+rVV10 against PBEsol": {"on_each_member's_sign": {"agree": 3, "disagree": 0}, "on_each_pair's_order": {"agree": 3, "disagree": 0}, "mean_difference": -0.1, "mean_absolute_difference_as_percent_of_the_mean_size": 9.8, "mean_absolute_difference_in_changes_between_members_as_percent_of_their_mean_size": 4.3}, "RPBE against PBEsol": {"on_each_member's_sign": {"agree": 3, "disagree": 0}, "on_each_pair's_order": {"agree": 3, "disagree": 0}, "mean_difference": -0.357, "mean_absolute_difference_as_percent_of_the_mean_size": 34.9, "mean_absolute_difference_in_changes_between_members_as_percent_of_their_mean_size": 17.8}}}]}